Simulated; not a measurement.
{"formula": "K2AgS8O26", "space_group": "P-1", "property": "Bader charges", "method": {"name": "r²SCAN, with Bader's analysis of the density", "program": "our DFT code", "known_error": "In our tests on over 100 crystals, our DFT code's and VASP's mean charges of an element differed by 0.01 e in the median, and by about 0.3 e at most, in perchlorates, where our DFT code's match a calculation with all the electrons."}, "notes": ["Sites are numbered by element in the order of the structure's list, and are given only where an element's atoms differ by 0.05 e or more.", "A Bader charge is not an oxidation state: in a salt it's usually smaller, and in an alloy it also counts how the atoms share the space.", "Our own script averages the atoms' charges, and gives any maximum of the density on a bond between two like atoms of a non-metal or metalloid to those atoms.", "The remaining notes are on the crystal's structure and ground state.", "r²SCAN can choose the wrong magnetic order, or give one to a crystal that really has none."], "caution": "The crystal's structure or ground state is in some doubt; see the notes after the results.", "structure": {"cell": {"a": 7.345, "b": 8.853, "c": 9.082, "alpha": 78.74, "beta": 89.98, "gamma": 72.09}, "sites": [["K", "2i", 0.3744, 0.7275, 0.6482], ["Ag", "1a", 0, 0, 0], ["S", "2i", 0.1218, 0.6794, 0.2875], ["S", "2i", 0.1718, 0.1816, 0.2063], ["S", "2i", 0.2918, 0.212, 0.691], ["S", "2i", 0.3851, 0.3017, 0.9668], ["O", "2i", 0.0252, 0.7455, 0.7713], ["O", "2i", 0.0999, 0.3535, 0.6717], ["O", "2i", 0.0885, 0.7527, 0.1263], ["O", "2i", 0.1401, 0.7827, 0.3853], ["O", "2i", 0.2027, 0.3308, 0.0586], ["O", "2i", 0.2128, 0.0393, 0.1357], ["O", "2i", 0.2426, 0.515, 0.317], ["O", "2i", 0.2644, 0.0648, 0.6733], ["O", "2i", 0.3148, 0.1627, 0.3203], ["O", "2i", 0.3716, 0.4502, 0.8676], ["O", "2i", 0.35, 0.1744, 0.8712], ["O", "2i", 0.4289, 0.2747, 0.6134], ["O", "2i", 0.4474, 0.7884, 0.9387]], "relaxed_in": "r²SCAN", "starting_structure": "a guess, made by putting other elements into another crystal's structure, and relaxing or resizing it with learned potentials"}, "values": {"mean_charges_e": {"K": 0.93, "Ag": 1.15, "S": 3.9, "O": -1.32}, "charges_of_unlike_sites_e": {"S1": 3.86, "S2": 3.87, "S3": 3.94, "S4": 3.94, "O1": -1.36, "O2": -1.23, "O3": -1.31, "O4": -1.35, "O5": -1.23, "O6": -1.29, "O7": -1.34, "O8": -1.35, "O9": -1.34, "O10": -1.35, "O11": -1.28, "O12": -1.35, "O13": -1.35}, "mean_basin_volumes_Å3": {"K": 20.2, "Ag": 18.6, "S": 4.1, "O": 16.8}}, "ground_state": {"method": "r²SCAN", "program": "our DFT code", "energy_above_hull_meV_per_atom": 0, "magnetic_order": "ferromagnetic", "kind_of_order_is_decided_in_this_method": false}, "notes_on_the_results": {"notes": ["The basins leave out 4% of the cell, where the density is under 0.001 electrons per bohr³.", "The remaining notes are on the crystal's structure and ground state.", "The crystal's relaxation moved far from the starting structure.", "The magnetic order is undecided, since the lowest states are too close to rank with confidence. The spins lie 7.3 Å or more apart and hardly couple, so they would be paramagnetic at all but the lowest temperatures.", "Without a U, the gap in r²SCAN of a compound with moments on an open d shell can be several times too narrow."]}, "run_times": {"this_property": ["Our DFT code, r²SCAN single point with Bader charges (37 atoms, 80 k-points, spin-polarised): 3.1 min on 16 vCPUs (Intel Xeon)."]}}